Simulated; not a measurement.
{"material": "amorphous Si₇₈Y₂₂ oxide", "family": "silicate, aluminate and oxynitride glasses", "design": {"Al": 0, "Mg": 0, "Sr": 0, "La": 0, "Y": 22, "Sc": 0, "Ta": 0, "Ti": 0, "nitrogen": 0}, "nominal_atomic_percent": {"Si": 26.99, "Y": 7.61, "O": 65.4}, "method": "One small cell of this glass, which a learned potential quenched from the melt. r²SCAN in the DFT code relaxed the atoms without spin, in a cell whose volume the potential had set, and HSE06 was run on the result. A gap lies between a cell's highest filled and lowest empty levels at Γ, so tail and defect states count. The formation energy is from the elements' crystals and O₂ and N₂ molecules, with no correction. The quench is many orders of magnitude faster than any real melt's, and the glass has no hydrogen or pores, so a deposited film may be denser or lighter. This composition may crystallise or unmix when it is really melted.", "check_against_measurements": "None of these values has been checked against measurements.", "atoms_in_the_cell": {"O": 53, "Si": 22, "Y": 6}, "shows_crystalline_order": false, "formation_energy_ev_per_atom": -3.087, "r2scan_gap_ev": 4.999, "hse06_gap_ev": 6.068, "relaxation": {"converged": true, "steps": 7, "energy_change_ev": -0.097, "largest_force_left_ev_per_angstrom": 0.034}, "structure_from_the_learned_potential": {"cubic_cell_side_angstrom": 10.592, "positions_angstrom": {"O": [[6.517, 1.495, 0.692], [0.136, 2.986, 3.413], [4.965, 10.219, 10.1], [6.484, 3.515, 2.552], [2.607, 4.995, 8.734], [8.57, 8.418, 3.373], [4.371, 2.093, 2.108], [3.137, 10.002, 1.343], [10.015, 6.653, 4.705], [6.979, 5.118, 9.958], [7.455, 7.202, 5.328], [1.151, 0.264, 3.711], [0.325, 0.265, 7.663], [7.284, 9.084, 7.012], [6.2, 6.915, 1.678], [0.872, 5.807, 6.951], [2.331, 2.45, 4.51], [9.093, 7.147, 7.45], [9.283, 4.527, 7.037], [10.47, 1.825, 5.569], [4.782, 3.281, 4.677], [3.633, 7.082, 2.618], [1.4, 8.555, 7.446], [6.68, 7.769, 9.837], [8.408, 0.923, 7.093], [5.449, 8.411, 3.66], [3.785, 9.518, 6.949], [2.332, 6.27, 0.453], [1.835, 2.859, 1.508], [4.624, 6.26, 9.624], [10.214, 4.55, 1.365], [3.304, 1.611, 10.368], [6.652, 0.914, 3.22], [0.024, 9.04, 9.669], [5.841, 0.577, 7.284], [7.427, 10.568, 9.322], [4.83, 0.028, 4.893], [8.609, 7.181, 0.884], [2.323, 8.558, 4.948], [6.467, 6.554, 7.648], [2.381, 10.093, 9.316], [7.015, 9.493, 1.107], [3.83, 4.134, 0.406], [9.515, 9.975, 5.405], [2.957, 4.275, 6.277], [10.237, 5.74, 9.315], [5.458, 5.617, 3.826], [8.213, 5.612, 3.285], [7.3, 3.865, 5.04], [1.785, 5.108, 2.799], [3.652, 1.705, 6.575], [3.252, 6.851, 6.814], [1.065, 7.647, 2.231]], "Si": [[0.821, 3.905, 2.194], [7.602, 7.459, 6.933], [0.917, 1.746, 4.264], [6.449, 0.006, 0.016], [6.05, 4.113, 4.102], [3.375, 5.386, 10.079], [5.234, 6.968, 3.003], [3.404, 10.571, 10.464], [2.212, 6.517, 2.103], [6.02, 1.948, 2.191], [3.472, 2.953, 5.535], [6.204, 6.315, 9.247], [3.351, 2.676, 0.963], [9.86, 0.551, 6.46], [8.542, 6.961, 4.093], [7.174, 7.907, 0.771], [2.714, 8.363, 6.524], [1.003, 9.667, 8.581], [2.426, 5.49, 7.19], [4.49, 0.31, 6.439], [10.003, 5.764, 7.739], [7.252, 10.576, 7.736]], "Y": [[7.045, 9.78, 4.398], [3.503, 9.686, 3.398], [8.059, 4.947, 1.197], [9.34, 4.261, 4.995], [0.219, 8.729, 4.129], [0.04, 7.238, 0.131]]}}, "structure_relaxed_by_dft": {"cubic_cell_side_angstrom": 10.592, "positions_angstrom": {"O": [[6.505, 1.484, 0.691], [0.138, 2.983, 3.41], [4.965, 10.231, 10.071], [6.466, 3.499, 2.536], [2.578, 5.01, 8.74], [8.582, 8.409, 3.368], [4.357, 2.072, 2.09], [3.151, 10.004, 1.325], [10.012, 6.657, 4.711], [6.999, 5.148, 9.96], [7.474, 7.239, 5.325], [1.157, 0.263, 3.723], [0.331, 0.276, 7.635], [7.298, 9.094, 7.021], [6.184, 6.911, 1.678], [0.867, 5.784, 6.917], [2.316, 2.436, 4.566], [9.121, 7.186, 7.441], [9.22, 4.585, 7.081], [10.431, 1.83, 5.558], [4.773, 3.253, 4.653], [3.636, 7.025, 2.622], [1.404, 8.567, 7.427], [6.666, 7.788, 9.839], [8.407, 0.92, 7.092], [5.425, 8.416, 3.653], [3.791, 9.533, 6.98], [2.334, 6.275, 0.445], [1.828, 2.829, 1.492], [4.626, 6.256, 9.604], [10.196, 4.497, 1.339], [3.309, 1.614, 10.341], [6.639, 0.91, 3.216], [0.005, 9.066, 9.632], [5.847, 0.585, 7.321], [7.457, 10.57, 9.34], [4.848, 0.028, 4.915], [8.586, 7.167, 0.898], [2.352, 8.573, 4.96], [6.495, 6.555, 7.652], [2.378, 10.094, 9.301], [6.985, 9.487, 1.109], [3.831, 4.125, 0.392], [9.521, 9.968, 5.393], [2.99, 4.285, 6.292], [10.304, 5.808, 9.305], [5.48, 5.612, 3.847], [8.21, 5.598, 3.306], [7.278, 3.804, 5.041], [1.765, 5.089, 2.77], [3.679, 1.706, 6.601], [3.26, 6.855, 6.834], [1.086, 7.639, 2.247]], "Si": [[0.809, 3.885, 2.17], [7.624, 7.466, 6.937], [0.897, 1.748, 4.27], [6.445, 0.001, 0.006], [6.049, 4.095, 4.098], [3.372, 5.389, 10.075], [5.227, 6.956, 3.003], [3.406, 10.578, 10.445], [2.211, 6.497, 2.094], [6.002, 1.933, 2.184], [3.482, 2.944, 5.561], [6.214, 6.329, 9.246], [3.343, 2.671, 0.941], [9.853, 0.545, 6.452], [8.551, 6.953, 4.093], [7.157, 7.903, 0.775], [2.74, 8.371, 6.536], [0.995, 9.68, 8.556], [2.422, 5.495, 7.195], [4.508, 0.312, 6.461], [10.013, 5.802, 7.742], [7.264, 10.571, 7.752]], "Y": [[7.061, 9.761, 4.377], [3.487, 9.755, 3.403], [8.058, 4.936, 1.2], [9.316, 4.231, 5.059], [0.228, 8.699, 4.153], [0.027, 7.292, 0.13]]}}, "run_times": ["a learned potential's quench at 7 K/ps in LAMMPS, 4 melts to a run, 4 runs (399 to 401 atoms): 4,939 to 5,395 s each on 4 vCPUs (AMD EPYC).", "a learned potential's quench of 6 small cells in LAMMPS (81 atoms): 328 s on 4 vCPUs (AMD EPYC).", "r²SCAN relaxation, 6 runs (78 to 81 atoms): 28 to 194 s each on 16 vCPUs (AMD EPYC, Intel Xeon).", "r²SCAN single point, 6 runs (78 to 81 atoms): 6 to 11 s each on 16 vCPUs (AMD EPYC).", "HSE06 single point, 6 runs (78 to 81 atoms): 13 to 47 s each on 16 vCPUs (AMD EPYC)."]}